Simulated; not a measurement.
{"material": "amorphous Si₈₅Ti₉Y₆ oxide", "family": "silicate, aluminate and oxynitride glasses", "design": {"Al": 0, "Mg": 0, "Sr": 0, "La": 0, "Y": 6, "Sc": 0, "Ta": 0, "Ti": 9, "nitrogen": 0}, "nominal_atomic_percent": {"Si": 28.62, "Ti": 3.03, "Y": 2.02, "O": 66.33}, "method": "One small cell of this glass, which a learned potential quenched from the melt. r²SCAN in the DFT code relaxed the atoms without spin, in a cell whose volume the potential had set, and HSE06 was run on the result. A gap lies between a cell's highest filled and lowest empty levels at Γ, so tail and defect states count. The formation energy is from the elements' crystals and O₂ and N₂ molecules, with no correction. The quench is many orders of magnitude faster than any real melt's, and the glass has no hydrogen or pores, so a deposited film may be denser or lighter. This composition may crystallise or unmix when it is really melted.", "check_against_measurements": "None of these values has been checked against measurements.", "atoms_in_the_cell": {"O": 53, "Si": 22, "Ti": 3, "Y": 2}, "shows_crystalline_order": false, "formation_energy_ev_per_atom": -3.007, "r2scan_gap_ev": 3.343, "hse06_gap_ev": 4.609, "relaxation": {"converged": true, "steps": 11, "energy_change_ev": -0.138, "largest_force_left_ev_per_angstrom": 0.035}, "structure_from_the_learned_potential": {"cubic_cell_side_angstrom": 10.702, "positions_angstrom": {"O": [[4.596, 10.549, 3.818], [0.226, 9.691, 3.465], [1.538, 3.348, 4.785], [1.972, 5.783, 3.816], [4.493, 1.712, 6.559], [6.482, 1.719, 3.988], [10.526, 3.587, 8.747], [1.393, 5.515, 6.292], [6.202, 7.364, 7.447], [8.367, 10.281, 0.434], [1.612, 10.279, 7.1], [1.584, 8.626, 10.037], [5.561, 6.767, 9.884], [4.743, 1.094, 9.635], [9.173, 1.829, 10.214], [10.636, 0.779, 1.533], [8.172, 2.761, 8.018], [2.522, 1.959, 8.842], [9.816, 8.361, 0.175], [8.119, 1.655, 1.84], [7.925, 7.665, 9.502], [6.254, 8.096, 4.055], [4.535, 9.133, 6.221], [8.945, 8.301, 4.232], [10.296, 5.081, 4.329], [10.188, 1.041, 7.896], [3.691, 3.362, 0.187], [8.611, 4.648, 6.177], [5.16, 1.344, 1.795], [3.635, 7.688, 3.471], [2.061, 3.266, 2.24], [3.589, 6.885, 6.992], [2.069, 10.02, 1.57], [1.744, 7.422, 1.706], [3.758, 4.344, 6.33], [0.093, 6.626, 9.108], [2.49, 5.138, 8.577], [1.354, 4.73, 0.314], [9.949, 9.988, 5.975], [8.739, 2.999, 4.053], [7.383, 5.243, 8.464], [3.882, 8.432, 0.579], [3.487, 5.471, 1.76], [10.288, 9.163, 8.408], [6.265, 3.753, 6.491], [1.693, 1.068, 3.517], [3.919, 2.429, 3.902], [7.817, 5.537, 3.746], [6.313, 9.199, 10.645], [8.684, 0.281, 3.949], [7.753, 7.801, 1.584], [4.787, 3.452, 8.567], [4.431, 8.82, 8.736]], "Si": [[5.043, 8.285, 10.199], [2.281, 8.633, 0.785], [0.043, 10.304, 7.343], [2.738, 6.591, 2.688], [3.857, 2.498, 9.526], [9.573, 2.283, 8.685], [8.808, 4.546, 4.573], [2.677, 4.206, 1.099], [2.839, 5.448, 7.043], [0.065, 8.184, 9.589], [8.158, 8.566, 0.187], [9.632, 9.743, 4.439], [9.223, 0.929, 0.832], [0.998, 0.029, 2.527], [6.835, 6.703, 8.819], [4.706, 7.973, 7.331], [1.1, 4.909, 4.816], [8.006, 1.676, 3.512], [2.331, 2.533, 3.635], [5.016, 1.359, 3.379], [7.598, 4.103, 7.308], [4.795, 3.228, 6.938]], "Ti": [[0.842, 4.991, 9.314], [4.675, 8.865, 4.358], [7.722, 7.333, 3.335]], "Y": [[6.306, 0.705, 0.273], [3.465, 0.265, 7.737]]}}, "structure_relaxed_by_dft": {"cubic_cell_side_angstrom": 10.702, "positions_angstrom": {"O": [[4.433, 10.531, 3.88], [0.263, 9.701, 3.475], [1.56, 3.355, 4.738], [1.912, 5.766, 3.729], [4.48, 1.756, 6.541], [6.449, 1.577, 3.99], [10.474, 3.561, 8.826], [1.393, 5.526, 6.23], [6.181, 7.328, 7.457], [8.373, 10.225, 0.455], [1.616, 10.332, 7.159], [1.581, 8.601, 10.03], [5.56, 6.768, 9.893], [4.877, 1.22, 9.556], [9.097, 1.781, 10.233], [10.623, 0.765, 1.52], [8.125, 2.749, 8.051], [2.594, 1.98, 8.852], [9.848, 8.313, 0.192], [8.081, 1.599, 1.856], [7.931, 7.674, 9.5], [6.277, 8.248, 3.998], [4.541, 9.08, 6.228], [8.955, 8.359, 4.208], [10.267, 5.043, 4.311], [10.145, 1.03, 7.926], [3.796, 3.412, 0.166], [8.651, 4.622, 6.224], [5.084, 1.198, 1.8], [3.652, 7.637, 3.509], [2.124, 3.272, 2.181], [3.547, 6.865, 7.099], [2.073, 10.036, 1.536], [1.749, 7.438, 1.718], [3.766, 4.376, 6.26], [0.098, 6.6, 9.096], [2.428, 4.998, 8.516], [1.436, 4.772, 0.291], [9.985, 9.968, 5.999], [8.597, 3.053, 4.042], [7.391, 5.24, 8.482], [3.87, 8.414, 0.584], [3.535, 5.505, 1.753], [10.288, 9.16, 8.431], [6.288, 3.768, 6.446], [1.705, 1.089, 3.478], [3.942, 2.431, 3.869], [7.791, 5.623, 3.851], [6.283, 9.196, 10.676], [8.779, 0.358, 3.998], [7.773, 7.75, 1.582], [4.789, 3.562, 8.498], [4.431, 8.829, 8.752]], "Si": [[5.037, 8.279, 10.211], [2.274, 8.631, 0.776], [0.055, 10.314, 7.381], [2.747, 6.593, 2.676], [3.925, 2.583, 9.48], [9.529, 2.27, 8.72], [8.765, 4.57, 4.61], [2.761, 4.238, 1.069], [2.813, 5.425, 7.016], [0.07, 8.146, 9.58], [8.198, 8.53, 0.207], [9.679, 9.786, 4.457], [9.194, 0.881, 0.857], [1.005, 0.04, 2.505], [6.828, 6.699, 8.832], [4.685, 7.949, 7.366], [1.085, 4.903, 4.771], [7.976, 1.668, 3.524], [2.358, 2.552, 3.591], [4.972, 1.284, 3.381], [7.59, 4.099, 7.325], [4.802, 3.271, 6.886]], "Ti": [[0.83, 4.959, 9.324], [4.661, 8.854, 4.374], [7.73, 7.39, 3.355]], "Y": [[6.306, 0.7, 0.269], [3.495, 0.32, 7.76]]}}, "run_times": ["a learned potential's quench at 7 K/ps in LAMMPS, 4 melts to a run, 4 runs (398 to 401 atoms): 2,760 to 3,850 s each on 4 vCPUs (AMD EPYC).", "a learned potential's quench of 6 small cells in LAMMPS (80 atoms): 208 s on 4 vCPUs (AMD EPYC).", "r²SCAN relaxation, 6 runs (80 atoms): 38 to 82 s each on 16 vCPUs (Intel Xeon).", "r²SCAN single point, 6 runs (80 atoms): 7 to 19 s each on 16 vCPUs (Intel Xeon).", "HSE06 single point, 6 runs (80 atoms): 26 to 33 s each on 16 vCPUs (Intel Xeon)."]}